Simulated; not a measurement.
{"formula": "AcMg2In2", "space_group": "I4/mmm", "property": "orbital make-up of the electronic states", "method": {"name": "r²SCAN, with Löwdin's projections of the states", "program": "our DFT code", "known_error": "In our tests on 61 crystals, our DFT code and VASP agreed within 0.05 eV on a centre and 1 point on a share nine times in ten, but another choice of orbitals often changes a share by 10 to 60% of itself, and typically moves a centre by 0.1 eV, or by 0.3 for an early metal's d and 0.7 for a metal's p."}, "notes": ["Our DFT code projects the states on free atoms' orbitals, made orthogonal by Löwdin's method, and our own script averages over energy, so counts and shares are approximate.", "A shell's centre is the mean energy of the middle 80% of its filled states, over all its element's atoms, and its marks are the means around their 10% and 90% points. Its count includes its share of the bonds, so a formally empty shell has one too.", "Energies are from the Fermi level, and states are counted down to −12 eV, or −17 for Ac 6d, In 5s and In 5p. A shell may have gaps between its marks, so its centre is a mean and needn't be a level. Weight in a distant band can pull a mark far out, and the centre too.", "Densities of states are of both spins, and are converged to about 5%, except beside narrow peaks and in dips. Those at the Fermi level are averaged over about 0.1 eV, so beside a steep edge they take in its tail.", "The rest of the states lies in shells that aren't named, such as most elements' outer s, or in no orbital, as between the atoms. Most metals' empty p shells aren't projected on, so their neighbours' counts and shares take in part of that weight.", "The d shell of Ac is wide enough to take in part of the neighbours' states, so its weight in the filled states and at the Fermi level can be too high.", "The f shell of Ac is empty in the free atom, so its count is mixed in from other states, and its weight in the filled states and at the Fermi level depends much on the projection.", "These states are calculated without spin–orbit coupling, which would split In 5p."], "caution": "The crystal's structure or ground state is in some doubt; see the notes after the results.", "structure": {"cell": {"a": 4.722, "c": 12.548}, "sites": [["Ac", "2a", 0, 0, 0], ["Mg", "4d", 0, 0.5, 0.25], ["In", "4e", 0, 0, 0.3873]], "relaxed_in": "r²SCAN", "starting_structure": "a guess, made by putting other elements into another crystal's structure, and relaxing or resizing it with learned potentials"}, "values": {"filled_shells": {"Ac 6d": {"electrons_per_atom": 2.2, "centre_eV": -2.0, "lower_mark_eV": -6.0, "upper_mark_eV": -0.3}, "Ac 5f": {"electrons_per_atom": 0.3, "centre_eV": -2.34, "lower_mark_eV": -5.7, "upper_mark_eV": -0.4}, "In 5s": {"electrons_per_atom": 1.3, "centre_eV": -5.82, "lower_mark_eV": -7.3, "upper_mark_eV": -2.4}, "In 5p": {"electrons_per_atom": 2.9, "centre_eV": -1.97, "lower_mark_eV": -5.1, "upper_mark_eV": -0.6}}, "states_at_the_fermi_level_per_eV_per_atom": 0.32, "mean_states_per_eV_per_atom_in_ranges_from_the_fermi_level": {"−1.5 to 0 eV": 0.61, "−0.3 to 0 eV": 0.35, "0 to 0.3 eV": 0.28, "0 to 1.5 eV": 0.39}, "shares_at_the_fermi_level_percent": {"Ac 6d": 43, "In 5p": 41, "Ac 5f": 4, "In 5s": 2, "the rest": 10}, "states_at_the_fermi_level_per_eV_per_atom_of_its_element": {"Ac 6d": 0.68, "Ac 5f": 0.06, "In 5s": 0.017, "In 5p": 0.33}}, "ground_state": {"method": "r²SCAN", "program": "our DFT code", "energy_above_hull_meV_per_atom": 0, "magnetic_order": "none"}, "notes_on_the_results": {"notes": ["Within 1.5 eV of the Fermi level the density of states, per eV and atom and averaged over about 0.1 eV, is highest (0.87) at −0.85 eV. It stays above half of that from −1.73 to −0.43 eV, which reaches beyond those 1.5 eV. Within 1.5 eV of the Fermi level it is lowest (0.27) at +0.20 eV.", "The remaining notes are on the crystal's structure and ground state.", "Learned potentials relaxed some other structures of this formula and put them higher, and DFT didn't calculate them, so one may still be lower."]}, "run_times": {"this_property": ["Our DFT code, r²SCAN single point with density of states (5 atoms, 8×8×8 k-mesh, 15×15×15 k-mesh for the density of states): 26 s on 4 vCPUs (AMD EPYC)."]}}